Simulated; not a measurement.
{"material": "amorphous Si₅₁La₄₉ oxynitride with 9% N", "family": "silicate, aluminate and oxynitride glasses", "design": {"Al": 0, "Mg": 0, "Sr": 0, "La": 49, "Y": 0, "Sc": 0, "Ta": 0, "Ti": 0, "nitrogen": 9}, "nominal_atomic_percent": {"Si": 19.03, "La": 18.29, "O": 57.04, "N": 5.64}, "method": "One small cell of this glass, which a learned potential quenched from the melt. r²SCAN in the DFT code relaxed the atoms without spin, in a cell whose volume the potential had set, and HSE06 was run on the result. A gap lies between a cell's highest filled and lowest empty levels at Γ, so tail and defect states count. The formation energy is from the elements' crystals and O₂ and N₂ molecules, with no correction. The quench is many orders of magnitude faster than any real melt's, and the glass has no hydrogen or pores, so a deposited film may be denser or lighter. This composition may crystallise, unmix or lose nitrogen when it is really melted.", "check_against_measurements": "None of these values has been checked against measurements.", "atoms_in_the_cell": {"La": 15, "N": 5, "O": 45, "Si": 15}, "shows_crystalline_order": false, "formation_energy_ev_per_atom": -3.186, "r2scan_gap_ev": 4.037, "hse06_gap_ev": 5.145, "relaxation": {"converged": true, "steps": 7, "energy_change_ev": -0.113, "largest_force_left_ev_per_angstrom": 0.035}, "structure_from_the_learned_potential": {"cubic_cell_side_angstrom": 10.548, "positions_angstrom": {"La": [[5.7, 2.378, 4.165], [2.916, 1.691, 7.176], [0.667, 1.37, 0.403], [10.169, 7.558, 4.637], [9.291, 2.741, 5.076], [7.41, 5.456, 6.951], [2.643, 5.05, 4.434], [3.272, 5.426, 0.763], [8.085, 3.77, 0.62], [0.916, 5.691, 8.048], [5.881, 8.191, 10.041], [9.654, 9.351, 8.125], [3.72, 7.724, 6.89], [6.739, 1.583, 7.899], [3.309, 9.537, 2.262]], "N": [[8.313, 7.943, 10.358], [2.208, 1.452, 2.48], [2.993, 9.993, 5.9], [10.228, 5.739, 10.441], [5.451, 8.845, 5.702]], "O": [[1.43, 6.549, 5.795], [9.996, 9.95, 10.462], [9.383, 6.831, 8.1], [7.146, 3.224, 6.095], [4.405, 1.276, 1.046], [8.01, 1.049, 4.081], [0.903, 1.663, 8.447], [6.809, 1.296, 1.863], [3.477, 5.657, 8.732], [4.557, 5.386, 6.298], [4.691, 0.202, 3.813], [8.538, 9.787, 2.082], [4.654, 3.208, 7.962], [2.244, 10.122, 0.069], [6.359, 2.553, 10.184], [1.438, 9.144, 3.784], [3.087, 7.747, 0.363], [2.404, 4.062, 7.003], [10.021, 3.811, 7.343], [0.283, 9.324, 6.084], [2.534, 3.105, 0.359], [9.361, 1.83, 1.914], [9.137, 1.354, 7.239], [7.346, 9.765, 7.596], [9.097, 5.623, 2.292], [0.88, 3.405, 4.054], [6.202, 10.522, 10.094], [1.257, 5.819, 2.249], [4.041, 6.51, 3.09], [1.425, 8.156, 8.747], [5.462, 8.453, 1.952], [6.773, 6.474, 3.358], [8.123, 7.889, 5.926], [6.197, 7.396, 7.701], [3.892, 9.033, 8.794], [5.148, 0.992, 6.239], [10.209, 7.864, 1.762], [7.698, 5.389, 9.412], [4.08, 3.569, 2.445], [5.562, 6.068, 0.989], [9.317, 2.512, 9.626], [8.76, 5.38, 4.846], [1.026, 1.024, 4.98], [3.186, 2.543, 4.857], [7.404, 3.863, 3.119]], "Si": [[3.322, 2.397, 1.601], [6.806, 8.556, 6.631], [4.615, 10.235, 5.356], [5.48, 6.894, 2.413], [1.479, 9.968, 5.182], [10.445, 6.233, 1.486], [9.23, 8.887, 0.875], [8.891, 6.498, 9.658], [7.943, 5.347, 3.442], [10.009, 2.391, 8.157], [8.254, 0.798, 2.503], [2.562, 8.786, 9.744], [1.854, 2.093, 3.995], [3.883, 4.566, 7.557], [5.934, 1.238, 0.47]]}}, "structure_relaxed_by_dft": {"cubic_cell_side_angstrom": 10.548, "positions_angstrom": {"La": [[5.7, 2.363, 4.158], [2.916, 1.714, 7.16], [0.655, 1.387, 0.399], [10.129, 7.608, 4.609], [9.291, 2.742, 5.076], [7.37, 5.491, 6.928], [2.616, 5.053, 4.465], [3.314, 5.408, 0.786], [8.047, 3.782, 0.63], [0.931, 5.675, 8.045], [5.883, 8.145, 10.091], [9.635, 9.326, 8.125], [3.721, 7.746, 6.905], [6.745, 1.579, 7.886], [3.285, 9.526, 2.234]], "N": [[8.338, 7.94, 10.329], [2.203, 1.436, 2.473], [2.99, 10.002, 5.904], [10.206, 5.714, 10.455], [5.446, 8.853, 5.679]], "O": [[1.347, 6.532, 5.773], [9.96, 9.988, 10.433], [9.39, 6.811, 8.09], [7.145, 3.206, 6.086], [4.385, 1.244, 1.013], [8.001, 1.033, 4.071], [0.906, 1.699, 8.449], [6.788, 1.31, 1.869], [3.503, 5.643, 8.742], [4.624, 5.385, 6.329], [4.683, 0.215, 3.807], [8.505, 9.776, 2.058], [4.662, 3.196, 7.951], [2.19, 10.098, 0.04], [6.341, 2.544, 10.184], [1.426, 9.145, 3.786], [3.124, 7.749, 0.375], [2.438, 4.098, 6.978], [10.043, 3.791, 7.315], [0.274, 9.337, 6.075], [2.546, 3.101, 0.357], [9.346, 1.806, 1.898], [9.128, 1.35, 7.265], [7.342, 9.802, 7.56], [9.097, 5.68, 2.328], [0.885, 3.403, 4.033], [6.212, 10.501, 10.114], [1.258, 5.845, 2.258], [4.06, 6.479, 3.136], [1.468, 8.116, 8.73], [5.464, 8.435, 2.003], [6.782, 6.468, 3.439], [8.116, 7.893, 5.937], [6.198, 7.432, 7.702], [3.921, 9.018, 8.828], [5.152, 0.996, 6.229], [10.24, 7.898, 1.723], [7.686, 5.39, 9.386], [4.097, 3.54, 2.428], [5.612, 6.039, 1.057], [9.316, 2.567, 9.623], [8.77, 5.371, 4.877], [1.018, 1.031, 4.974], [3.184, 2.553, 4.844], [7.437, 3.872, 3.126]], "Si": [[3.321, 2.377, 1.592], [6.797, 8.581, 6.622], [4.608, 10.244, 5.343], [5.496, 6.884, 2.471], [1.477, 9.974, 5.178], [10.449, 6.25, 1.485], [9.229, 8.906, 0.849], [8.893, 6.483, 9.645], [7.96, 5.352, 3.471], [10.003, 2.398, 8.162], [8.235, 0.787, 2.493], [2.575, 8.761, 9.744], [1.853, 2.092, 3.981], [3.915, 4.57, 7.561], [5.924, 1.222, 0.472]]}}, "run_times": ["a learned potential's quench at 7 K/ps in LAMMPS, 4 melts to a run, 4 runs (399 to 402 atoms): 3,752 to 3,775 s each on 4 vCPUs (AMD EPYC).", "a learned potential's quench of 6 small cells in LAMMPS (78 atoms): 240 s on 4 vCPUs (AMD EPYC).", "r²SCAN relaxation, 6 runs (78 to 80 atoms): 29 to 71 s each on 16 vCPUs (AMD EPYC, Intel Xeon).", "r²SCAN single point, 6 runs (78 to 80 atoms): 7 to 15 s each on 16 vCPUs (AMD EPYC, Intel Xeon).", "HSE06 single point, 6 runs (78 to 80 atoms): 15 to 25 s each on 16 vCPUs (AMD EPYC, Intel Xeon)."]}